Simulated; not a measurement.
{"material": "Fd-3m PrPt₂(100) on R-3m CdCN₂(01-12)", "family": "metals on semiconductors and insulators", "design": {"substrate": "CdCN2", "film": "PrPt2", "fit": 1}, "method": "One abrupt interface between two stoichiometric slabs in vacuum, at 0 K, with the film strained to the substrate. Indices are on the axes of each space group's standard setting. Each crystal was relaxed beforehand in r²SCAN+rVV10 in VASP. The learned potential PET-MAD ranked its faces and endings, and with D3 chose the arrangement, and but for magnetic metals and some other magnets set the film's thinning and inner displacements and each slab's far face, which DFT holds as they are. r²SCAN+rVV10 in our DFT code (PAW, 480 eV, dipole correction) relaxed up to 6 Å on each side of the interface, and the same atoms of each slab alone, for up to three pairs of endings. The values are those of the pair with the highest work of separation less the cost of its two cuts, which is the potential's less what the bare slabs gain in DFT. Band edges are those of the unstrained bulk crystals in HSE06, plus any spin–orbit shift from r²SCAN in VASP, lined up by the atoms' potentials in each slab's middle, and followed to the interface along any field there.", "check_against_measurements": {"summary": "The barriers were compared with published measurements on 249 pairs, whatever face was measured and with a pair's two barriers related by its measured gap, and were 0.45 eV off for electrons and 0.53 for holes (root mean square), with the largest misses on wide gaps. Their differences between two substrates under one metal beat predicting none, though for electrons only narrowly without the gaps of over 5 eV, but those between two metals on one substrate didn't: they were 0.44 eV off against 0.38, though 70% of those measured at 0.2 eV or more had the right sign. The works were compared with those of 62 pairs, mostly from liquid drops on ceramics or glass and then raised by 28% (the median by which the solid metals' calculated surface energies exceed their liquids' measured surface tensions), and were 0.76 J/m² too high on average, most of all on nitrides, SiC and diamond, and their differences were worse than predicting none (1.04 against 0.54 J/m²). The dipole is unchecked. Where two metals' barriers were calculated to differ by 0.65 eV or more, the measured difference was typically a third of that, so a ranking of metals is the calculation's, and may not hold in real contacts. The 25 electron barriers that were calculated at 0.6 eV or less, with 1.5 eV or more for holes, were 0.5 eV too low on average. About a fifth of the library was added after this comparison: most of its magnets, ordered alloys and semimetals, every crystal of over 24 atoms, and those with Pr, Nd or a noble gas. Eleven electron barriers with those metals, seven of them Cr's, were then 0.77 eV off, or 0.43 without Cr on BN, which was 2.2 eV too low. Three more were stopped unfinished.", "properties": {"electron barrier": {"bar": "missed, with an error in a change of substrate of 0.63 eV, against a bar of 0.40 and 1.31 for predicting no change", "least_change_taken_as_resolved": "0.65 eV"}, "hole barrier": {"bar": "missed, with an error in a change of substrate of 0.80 eV, against a bar of 0.40 and 1.71 for predicting no change", "least_change_taken_as_resolved": "0.8 eV"}}, "failed": {"a barrier's change between two metals on one substrate": "an error of 0.44 eV, against a bar of 0.40 and 0.38 for predicting no change", "work of separation": "an error in a change of 1.04 J/m², against a bar of 0.45 and 0.54 for predicting no change"}}, "known_limit": "Against measurements of liquid metals on crystals with a gap, this method's works of separation did worse than predicting no change. They are those of ideal, clean faces, and can be many times the measured ones, above all on diamond, SiC and nitrides. Our DFT code often warns that a k-mesh, which is shifted off Γ, lacks the crystal's symmetry. For 107 bulk crystals with that warning, the HSE06 gaps were within 0.1 eV of VASP's. Its effect on the slabs is untested.", "warnings": ["The 4f electrons of Pr are held in the core, as for a trivalent atom, by pslibrary's PAW files with an added f projector that was set by agreement with VASP.", "Nothing tests how far the two crystals would react in time, or whether this interface could be grown. Other faces, endings or oxygen contents can give very different values."], "caution": "Some of these results are doubtful; see the notes after them.", "substrate": {"formula": "CdCN2", "space_group": "R-3m", "lattice_lengths_A": [3.533, 3.533, 14.586], "face": "(01-12)", "cells_in_the_ending": 1, "outer_planes_before_relaxing": "N, CdC at 0.5 Å, N at 1.0 Å, N at 2.8 Å", "on_the_relaxed_bare_face": "each element's outermost atom lies at a depth of 0.0 Å for N, 0.3 Å for C and 0.4 Å for Cd", "hse06_gap_eV": 3.6, "r2scan_rvv10_gap_without_spin_orbit_coupling_eV": 2.73, "spin_orbit_coupling_included": true, "bare_ionisation_energy_eV": 5.7, "bare_electron_affinity_eV": 2.11}, "film": {"formula": "PrPt2", "space_group": "Fd-3m", "lattice_lengths_A": [7.769, 7.769, 7.769], "face": "(100)", "cells_in_the_ending": 1, "outer_planes_before_relaxing": "Pr, Pt₂ at 1.0 Å, Pr at 1.9 Å, Pt₂ at 2.9 Å", "on_the_relaxed_bare_face": "each element's outermost atom lies at a depth of 0.0 Å for Pr and 1.0 Å for Pt", "note": "The lattice lengths are the unstrained crystal's, and the bare levels the strained film's.", "bare_work_function_eV": 2.72}, "fit": "2 cells of PrPt₂(100) on 3 of CdCN₂(01-12), with [011] along [01-1-1], in 55.9 Å² and 120 atoms; the film is strained by −3.5% and −4.0% in the plane and +4.9% along its normal", "values": {"electron_barrier_eV": 1.94, "hole_barrier_eV": 1.66, "work_of_separation_J_per_m2": 1.63, "shortest_distance_across_A": 2.38, "interface_dipole_eV": -1.33}, "standard_errors": {}, "definitions": {"electron_barrier_eV": "The substrate's conduction edge less the Fermi level.", "hole_barrier_eV": "The Fermi level less the substrate's valence edge.", "work_of_separation_J_per_m2": "The energy to part the interface into two relaxed slabs, with the film still strained.", "shortest_distance_across_A": "The shortest distance between an atom of the substrate and one of the film.", "interface_dipole_eV": "How far joining raises the film's levels against the substrate's, from where a common vacuum level puts them."}, "search": ["the learned potential PET-MAD, with D3's dispersion, relaxed 32 placings of 3 pairs of endings, and has a work of separation of 1.67 J/m² for this one", "CdCN₂ ends, before relaxing and in one cell of its face, in N, CdC at 0.5 Å, N at 1.0 Å, N at 2.8 Å", "PrPt₂ ends, before relaxing and in one cell of its face, in Pr, Pt₂ at 1.0 Å, Pr at 1.9 Å, Pt₂ at 2.9 Å", "the potential has no spin, and was given La in place of Pr"], "other_endings": ["in the same DFT with PrPt₂ ending in Pt₂, Pr at 1.0 Å, Pt₂ at 1.9 Å, Pr at 2.9 Å, which ranks 0.14 J/m² behind: electron barrier 1.95 eV, hole barrier 1.64 eV, dipole +0.16 eV and work of separation 1.53 J/m², with a bare work function of 4.22 eV for PrPt₂ and Pr–N nearest across (its joined cell's furthest atom, of Pr, moved 1.00 Å)", "in the same DFT with PrPt₂ ending in Pt, Pr at 1.0 Å, Pt₂ at 1.9 Å, Pr at 2.9 Å (the cut goes through a plane of Pt₂, and leaves it partly filled, with Pt), which ranks 0.39 J/m² behind: electron barrier 1.32 eV, hole barrier 2.28 eV, dipole +0.17 eV and work of separation 1.32 J/m², with a bare work function of 3.59 eV for PrPt₂ and Pt–N nearest across (its joined cell's furthest atom, of Pr, moved 0.70 Å)"], "bonding": "shortest distance across 2.38 Å (Pr–N, the film's atom first); contacts within 1.17 times their covalent radii and 0.7 Å of both atoms' shortest: Pr–N 12.5 per nm² at 2.38–2.76 Å, Pr–C 5.4 per nm² at 2.52–2.89 Å, Pt–Cd 7.2 per nm² at 2.74–2.99 Å", "structure": {"cell_A": [[0.0, 5.273, 0.0], [-10.599, 0.0, 0.0], [0.0, 0.0, 44.8]], "symbols": "N Cd C N N Cd C N N Cd C N N Cd C N N Cd C N N Cd C N N Cd C N N Cd C N N Cd C N N Cd C N N Cd C N N Cd C N N Cd C N N Cd C N N Cd C N N Cd C N N Cd C N N Cd C N N Cd C N N Cd C N N Cd C N Pt Pt Pr Pt Pt Pr Pt Pt Pr Pt Pt Pr Pt Pt Pr Pt Pt Pr Pt Pt Pr Pt Pt Pr Pt Pt Pr Pt Pt Pr Pt Pt Pr Pt Pt Pr", "substrate_atoms": 84, "positions_from_the_learned_potential_A": [[-5.3, 1.88, 7.25], [-7.06, 3.27, 7.65], [-5.3, 0.7, 7.56], [-5.3, 4.78, 7.9], [-3.53, 3.13, 10.0], [-5.3, 4.62, 10.34], [-7.07, 1.98, 10.41], [-7.06, 0.82, 10.82], [-5.3, 4.31, 12.7], [-7.07, 0.54, 13.18], [-5.3, 3.17, 13.18], [-5.3, 2.04, 13.65], [-3.53, 0.22, 15.52], [-5.3, 1.72, 16.0], [-7.07, 4.36, 16.0], [-7.07, 3.22, 16.47], [-5.3, 1.4, 18.34], [-7.07, 2.91, 18.82], [-5.3, 0.27, 18.82], [-5.3, 4.41, 19.3], [-3.55, 2.5, 21.35], [-5.28, 4.01, 21.62], [-6.98, 1.43, 21.63], [-6.9, 0.3, 22.12], [-5.92, 3.03, 24.1], [-6.62, 0.35, 24.37], [-4.93, 2.9, 24.8], [-3.97, 2.76, 25.56], [-1.76, 1.88, 7.25], [-3.53, 3.27, 7.65], [-1.76, 0.7, 7.56], [-1.76, 4.78, 7.9], [-0.0, 3.13, 10.0], [-1.77, 4.62, 10.34], [-3.53, 1.98, 10.41], [-3.53, 0.82, 10.82], [-1.77, 4.31, 12.7], [-3.53, 0.54, 13.18], [-1.77, 3.17, 13.18], [-1.77, 2.04, 13.65], [-0.0, 0.22, 15.52], [-1.77, 1.72, 16.0], [-3.53, 4.36, 16.0], [-3.53, 3.22, 16.47], [-1.77, 1.4, 18.34], [-3.53, 2.91, 18.82], [-1.77, 0.27, 18.82], [-1.77, 4.41, 19.3], [-0.01, 2.76, 21.15], [-1.74, 4.27, 21.62], [-3.61, 1.4, 21.89], [-3.66, 0.28, 22.42], [-1.53, 3.9, 23.97], [-3.32, 0.17, 24.72], [-1.45, 2.67, 23.98], [-1.39, 1.47, 24.22], [-8.83, 1.88, 7.25], [-10.6, 3.27, 7.65], [-8.83, 0.7, 7.56], [-8.83, 4.78, 7.9], [-7.07, 3.13, 10.0], [-8.83, 4.62, 10.34], [-0.0, 1.98, 10.41], [-10.6, 0.82, 10.82], [-8.83, 4.31, 12.7], [0.0, 0.54, 13.18], [-8.83, 3.17, 13.18], [-8.83, 2.04, 13.65], [-7.07, 0.22, 15.52], [-8.83, 1.72, 16.0], [0.0, 4.36, 16.0], [-10.6, 3.22, 16.47], [-8.83, 1.4, 18.34], [0.0, 2.91, 18.82], [-8.83, 0.27, 18.82], [-8.83, 4.41, 19.3], [-7.09, 2.55, 21.16], [-8.84, 4.25, 21.59], [-10.59, 1.57, 21.46], [-10.57, 0.4, 21.76], [-8.89, 3.86, 23.9], [-10.32, 0.01, 25.07], [-8.91, 2.63, 23.98], [-8.76, 1.45, 24.23], [-7.34, 1.43, 37.54], [-7.34, 4.01, 37.55], [-4.7, 2.72, 37.36], [-6.0, 0.07, 35.59], [-3.38, 0.07, 35.58], [-7.34, 2.71, 34.79], [-4.69, 4.02, 33.59], [-4.69, 1.39, 33.58], [-7.34, 0.07, 32.6], [-3.35, 2.7, 31.61], [-5.99, 2.71, 31.54], [-4.71, 0.07, 30.5], [-7.26, 1.35, 29.49], [-7.19, 3.99, 29.38], [-4.74, 2.71, 28.16], [-6.16, 0.23, 27.12], [-3.45, 0.1, 27.51], [-7.54, 3.0, 26.09], [-2.04, 1.43, 37.54], [-2.04, 4.01, 37.55], [-10.0, 2.72, 37.36], [-0.7, 0.07, 35.59], [-8.68, 0.07, 35.58], [-2.04, 2.71, 34.79], [-9.99, 4.02, 33.59], [-9.99, 1.39, 33.58], [-2.04, 0.07, 32.6], [-8.63, 2.71, 31.53], [-0.7, 2.71, 31.55], [-9.98, 0.04, 30.59], [-2.09, 1.39, 29.57], [-2.13, 4.01, 29.56], [-9.91, 2.66, 28.67], [-0.76, 0.05, 27.63], [-8.77, 0.04, 27.58], [-1.81, 2.73, 26.48]], "relaxed_positions_A": [[-5.3, 1.88, 7.25], [-7.06, 3.27, 7.65], [-5.3, 0.7, 7.56], [-5.3, 4.78, 7.9], [-3.53, 3.13, 10.0], [-5.3, 4.62, 10.34], [-7.07, 1.98, 10.41], [-7.06, 0.82, 10.82], [-5.3, 4.31, 12.7], [-7.07, 0.54, 13.18], [-5.3, 3.17, 13.18], [-5.3, 2.04, 13.65], [-3.53, 0.22, 15.52], [-5.3, 1.72, 16.0], [-7.07, 4.36, 16.0], [-7.07, 3.22, 16.47], [-5.3, 1.4, 18.34], [-7.07, 2.91, 18.82], [-5.3, 0.27, 18.82], [-5.3, 4.41, 19.3], [-3.56, 2.47, 21.3], [-5.3, 3.97, 21.64], [-7.0, 1.41, 21.59], [-6.92, 0.28, 22.07], [-5.89, 3.05, 23.98], [-6.71, 0.22, 24.32], [-4.92, 2.9, 24.73], [-4.05, 2.75, 25.56], [-1.76, 1.88, 7.25], [-3.53, 3.27, 7.65], [-1.76, 0.7, 7.56], [-1.76, 4.78, 7.9], [-0.0, 3.13, 10.0], [-1.77, 4.62, 10.34], [-3.53, 1.98, 10.41], [-3.53, 0.82, 10.82], [-1.77, 4.31, 12.7], [-3.53, 0.54, 13.18], [-1.77, 3.17, 13.18], [-1.77, 2.04, 13.65], [0.0, 0.22, 15.52], [-1.77, 1.72, 16.0], [-3.53, 4.36, 16.0], [-3.53, 3.22, 16.47], [-1.77, 1.4, 18.34], [-3.53, 2.91, 18.82], [-1.77, 0.27, 18.82], [-1.77, 4.41, 19.3], [-0.02, 2.73, 21.15], [-1.76, 4.23, 21.66], [-3.63, 1.37, 21.85], [-3.69, 0.26, 22.4], [-1.55, 3.82, 23.97], [-3.51, 0.2, 24.76], [-1.49, 2.59, 23.97], [-1.49, 1.4, 24.28], [-8.83, 1.88, 7.25], [-10.6, 3.27, 7.65], [-8.83, 0.7, 7.56], [-8.83, 4.78, 7.9], [-7.07, 3.13, 10.0], [-8.83, 4.62, 10.34], [-0.0, 1.98, 10.41], [-10.6, 0.82, 10.82], [-8.83, 4.31, 12.7], [0.0, 0.54, 13.18], [-8.83, 3.17, 13.18], [-8.83, 2.04, 13.65], [-7.07, 0.22, 15.52], [-8.83, 1.72, 16.0], [0.0, 4.36, 16.0], [-10.6, 3.22, 16.47], [-8.83, 1.4, 18.34], [0.0, 2.91, 18.82], [-8.83, 0.27, 18.82], [-8.83, 4.41, 19.3], [-7.1, 2.54, 21.13], [-8.85, 4.22, 21.59], [-10.61, 1.53, 21.47], [-10.6, 0.36, 21.79], [-8.82, 3.93, 23.92], [-10.34, 0.02, 24.99], [-8.89, 2.69, 23.96], [-8.77, 1.51, 24.23], [-7.27, 1.49, 37.4], [-7.28, 4.08, 37.41], [-4.63, 2.78, 37.22], [-5.93, 0.13, 35.45], [-3.31, 0.13, 35.44], [-7.27, 2.77, 34.65], [-4.62, 4.08, 33.46], [-4.62, 1.45, 33.45], [-7.27, 0.13, 32.46], [-3.31, 2.76, 31.49], [-5.95, 2.77, 31.43], [-4.63, 0.12, 30.43], [-7.19, 1.42, 29.37], [-7.15, 4.05, 29.28], [-4.7, 2.76, 28.17], [-6.07, 0.18, 27.03], [-3.4, 0.12, 27.52], [-7.48, 2.84, 26.07], [-1.97, 1.49, 37.4], [-1.98, 4.08, 37.41], [-9.93, 2.78, 37.22], [-0.63, 0.13, 35.45], [-8.61, 0.13, 35.44], [-1.97, 2.77, 34.65], [-9.92, 4.08, 33.46], [-9.92, 1.45, 33.45], [-1.97, 0.13, 32.46], [-8.58, 2.78, 31.41], [-0.64, 2.76, 31.46], [-9.91, 0.13, 30.47], [-2.03, 1.46, 29.48], [-2.03, 4.08, 29.49], [-9.87, 2.77, 28.6], [-0.67, 0.14, 27.56], [-8.71, 0.13, 27.49], [-1.84, 2.81, 26.45]], "largest_force_eV_per_A": 0.062}, "notes_on_the_results": {"warnings": ["The joined cell has rearranged, moving an atom of N in CdCN₂ by 1.9 Å, and another search could end elsewhere."]}, "run_times": ["structure search with the learned potential PET-MAD and D3 (120 atoms): 541 s on 16 vCPUs (AMD EPYC).", "r²SCAN+rVV10 potentials and edges of a bulk crystal in our DFT code (4 atoms): 4 s on 16 vCPUs (AMD EPYC).", "HSE06 band edges of a bulk crystal in our DFT code (4 atoms): 6 s on 16 vCPUs (AMD EPYC).", "r²SCAN+rVV10 relaxation of a slab in our DFT code, 7 runs (36 to 120 atoms): 90 to 840 s each on 16 vCPUs (Intel Xeon).", "r²SCAN+rVV10 single point of a slab in our DFT code, 7 runs (36 to 120 atoms): 50 to 493 s each on 16 vCPUs (Intel Xeon)."]}